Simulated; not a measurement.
{"material": "Fm-3m SrS(100) on Fm-3m PbS(100)", "family": "junctions of semiconductors and insulators", "design": {"substrate": "PbS", "film": "SrS", "fit": 1}, "method": "One abrupt interface between two stoichiometric slabs in vacuum, at 0 K, with the film strained to the substrate. The bulk runs that line the slabs up are on that build too, but HSE06's edges are from an earlier one, and keep the places that they have there against the middle of r²SCAN+rVV10's gap. Indices are on the axes of each space group's standard setting. Each crystal was relaxed beforehand in r²SCAN+rVV10 in VASP. The learned potential PET-MAD ranked its faces and endings, and with D3 chose the arrangement, and but for magnetic metals and some other magnets set the film's thinning and inner displacements and each slab's far face, which DFT holds as they are. On earlier builds of our DFT code (PAW, 480 eV, dipole correction), r²SCAN+rVV10 first relaxed up to 6 Å on each side of the interface, and the same atoms of each slab alone, for up to three pairs of endings. The values are those of the pair with the highest work of separation less the cost of its two cuts, which is the potential's less what the bare slabs gain in DFT. Band edges are those of the unstrained bulk crystals in HSE06, plus any spin–orbit shift, lined up by the atoms' potentials in each slab's middle, and followed to the interface along any field there. The spin–orbit shifts of PbS are HSE06's own, on that build. They're how far the whole zone's edges move, against the mean potential, when the coupling is turned on. The spin–orbit shifts of SrS are from r²SCAN in VASP.", "check_against_measurements": {"summary": "The valence offsets were compared with published measurements on 103 pairs, whatever face was measured, and the conduction offsets on 40, many of them derived from measured gaps. They were 0.91 and 0.93 eV off (root mean square). Half of the valence offsets were within 0.38 eV, but 19 missed by over 1 eV, and the worst by 3.9 eV. Sorted afterwards, those with a face that is said to be made neutral by a partly filled plane, or with a warning of a field, did no better than predicting no change, and those with a gap of over 6 eV were about 1.2 eV off. The work and the dipole are unchecked. About a fifth of the library was added after this comparison: most of its magnets, ordered alloys and semimetals, every crystal of over 24 atoms, and those with Pr, Nd or a noble gas.", "properties": {"valence offset": {"bar": "missed, with a mean error in a change of 0.92 eV, against a bar of 0.35 and 1.76 for predicting no change", "least_change_taken_as_resolved": "0.95 eV"}, "conduction offset": {"bar": "missed, with a mean error in a change of 0.70 eV, against a bar of 0.35 and 1.42 for predicting no change", "least_change_taken_as_resolved": "0.95 eV"}}}, "known_limit": "Our DFT code often warns that a k-mesh, which is shifted off Γ, lacks the crystal's symmetry. For 107 bulk crystals with that warning, the HSE06 gaps were within 0.1 eV of VASP's. Its effect on the slabs is untested.", "warnings": ["Nothing tests how far the two crystals would react in time, or whether this interface could be grown. Other faces, endings or oxygen contents can give very different values."], "caution": "Some of these results are doubtful; see the notes after them.", "substrate": {"formula": "PbS", "space_group": "Fm-3m", "lattice_lengths_A": [5.944, 5.944, 5.944], "face": "(100)", "cells_in_the_ending": 1, "outer_planes_before_relaxing": "PbS, PbS at 3.0 Å", "on_the_relaxed_bare_face": "each element's outermost atom lies at a depth of 0.0 Å for Pb and 0.1 Å for S", "hse06_gap_eV": 0.3, "r2scan_rvv10_gap_without_spin_orbit_coupling_eV": 0.59, "spin_orbit_coupling_included": true, "bare_ionisation_energy_eV": 4.43, "bare_electron_affinity_eV": 4.13}, "film": {"formula": "SrS", "space_group": "Fm-3m", "lattice_lengths_A": [6.025, 6.025, 6.025], "face": "(100)", "cells_in_the_ending": 1, "outer_planes_before_relaxing": "SrS, SrS at 3.0 Å", "on_the_relaxed_bare_face": "each element's outermost atom lies at a depth of 0.0 Å for S and 0.1 Å for Sr", "note": "The lattice lengths are the unstrained crystal's, and the bare levels the strained film's.", "hse06_gap_eV": 3.42, "r2scan_rvv10_gap_without_spin_orbit_coupling_eV": 2.86, "spin_orbit_coupling_included": true, "bare_ionisation_energy_eV": 5.15, "bare_electron_affinity_eV": 1.73}, "fit": "1 cell of SrS(100) on 1 of PbS(100), with [01-1] along [011], in 17.7 Å² and 28 atoms; the film is strained by −1.3% and −1.3% in the plane and +0.7% along its normal", "values": {"valence_offset_eV": -1.64, "conduction_offset_eV": 1.48, "work_of_separation_J_per_m2": 0.93, "shortest_distance_across_A": 2.98, "interface_dipole_eV": -0.92, "alignment": "straddling (type I), with the lower conduction edge in PbS and the higher valence edge in PbS"}, "standard_errors": {}, "definitions": {"valence_offset_eV": "The film's valence edge less the substrate's.", "conduction_offset_eV": "The film's conduction edge less the substrate's.", "work_of_separation_J_per_m2": "The energy to part the interface into two relaxed slabs, with the film still strained.", "shortest_distance_across_A": "The shortest distance between an atom of the substrate and one of the film.", "interface_dipole_eV": "How far joining raises the film's levels against the substrate's, from where a common vacuum level puts them."}, "search": ["the learned potential PET-MAD, with D3's dispersion, relaxed 32 placings, and has a work of separation of 0.89 J/m² for this one", "PbS ends, before relaxing and in one cell of its face, in PbS, PbS at 3.0 Å", "SrS ends, before relaxing and in one cell of its face, in SrS, SrS at 3.0 Å"], "other_endings": [], "bonding": "shortest distance across 2.98 Å (Sr–S, the film's atom first); contacts within 1.17 times their covalent radii and 0.7 Å of both atoms' shortest: Sr–S 5.7 per nm² at 2.98 Å", "structure": {"cell_A": [[4.203, 0.0, 0.0], [0.0, 4.203, 0.0], [0.0, 0.0, 53.76]], "symbols": "Pb S Pb S Pb S Pb S Pb S Pb S Pb S Pb S Sr S Sr S Sr S Sr S Sr S Sr S", "substrate_atoms": 16, "positions_from_the_learned_potential_A": [[2.11, 2.1, 7.43], [0.01, 0.01, 7.47], [0.0, 4.2, 10.25], [2.11, 2.1, 10.2], [2.1, 2.1, 13.36], [0.0, 0.0, 13.36], [0.0, 0.0, 16.33], [2.1, 2.1, 16.33], [2.1, 2.1, 19.3], [0.0, 0.0, 19.3], [0.0, 0.0, 22.27], [2.1, 2.1, 22.27], [2.1, 2.1, 25.25], [0.01, 0.0, 25.26], [4.2, 0.0, 28.23], [2.1, 2.11, 28.24], [0.0, 0.0, 46.29], [2.1, 2.11, 46.33], [2.1, 2.1, 43.34], [0.0, 0.0, 43.32], [4.2, 4.2, 40.3], [2.1, 2.1, 40.3], [2.1, 2.1, 37.27], [4.2, 4.2, 37.27], [4.2, 4.2, 34.25], [2.1, 2.1, 34.24], [2.1, 2.1, 31.21], [4.2, 4.2, 31.24]], "relaxed_positions_A": [[2.11, 2.1, 7.43], [0.01, 0.01, 7.47], [0.0, 4.2, 10.25], [2.11, 2.1, 10.2], [2.1, 2.1, 13.36], [0.0, 0.0, 13.36], [0.0, 0.0, 16.33], [2.1, 2.1, 16.33], [2.1, 2.1, 19.3], [0.0, 0.0, 19.3], [0.0, 0.0, 22.27], [2.1, 2.1, 22.27], [2.1, 2.1, 25.24], [-0.0, -0.0, 25.24], [4.2, -0.0, 28.21], [2.1, 2.1, 28.22], [0.0, 0.0, 46.28], [2.1, 2.11, 46.32], [2.1, 2.1, 43.32], [0.0, 0.0, 43.31], [4.2, 4.2, 40.29], [2.1, 2.1, 40.29], [2.1, 2.1, 37.26], [4.2, 4.2, 37.26], [4.2, 4.2, 34.24], [2.1, 2.1, 34.24], [2.1, 2.1, 31.2], [4.2, 4.2, 31.22]], "largest_force_eV_per_A": 0.008}, "notes_on_the_results": {"warnings": ["Spin–orbit coupling may close or invert PbS's gap, so its edges may be out by a few tenths of an eV.", "The comparison with measurements had no search of the whole zone, and took every spin–orbit shift from r²SCAN, so it doesn't test how the edges of PbS are found here."]}, "run_times": ["structure search with the learned potential PET-MAD and D3 (28 atoms): 70 s on 16 vCPUs (AMD EPYC).", "r²SCAN+rVV10 potentials and edges of a bulk crystal in our DFT code, 2 runs (2 atoms): 4 to 5 s each on 16 vCPUs (AMD EPYC).", "HSE06 band edges of a bulk crystal in our DFT code, 2 runs (2 atoms): 4 to 8 s each on 16 vCPUs (AMD EPYC).", "r²SCAN+rVV10 relaxation of a slab in our DFT code, 3 runs (12 to 28 atoms): 12 to 18 s each on 16 vCPUs (AMD EPYC).", "r²SCAN+rVV10 single point of a slab in our DFT code, 3 runs (12 to 28 atoms): 6 to 44 s each on 16 vCPUs (AMD EPYC, Intel Xeon).", "r²SCAN+rVV10 single point of a slab in our DFT code, 6 runs (12 to 28 atoms): 12 to 72 s each on 8 vCPUs (Intel Xeon).", "potentials and band edges of a bulk crystal in our DFT code, in r²SCAN+rVV10, 2 runs (2 atoms): 6 to 7 s each on 16 vCPUs (Intel Xeon).", "r²SCAN+rVV10 relaxation of a slab in our DFT code, 3 runs (12 to 28 atoms): 21 to 52 s each on 8 vCPUs (Intel Xeon).", "HSE06 band edges of PbS, at listed points and over the zone, in our DFT code (2 atoms): 9 s on 16 vCPUs (AMD EPYC).", "HSE06 band edges of PbS over the zone, without and with spin–orbit coupling, each started from r²SCAN, in our DFT code (2 atoms): 54 s on 16 vCPUs (Intel Xeon).", "HSE06 band edges of SrS, at listed points and over the zone, in our DFT code (2 atoms): 5 s on 16 vCPUs (AMD EPYC)."]}